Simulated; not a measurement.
{"formula": "K3Cm(PO4)2", "space_group": "P2_1/m", "property": "Bader charges", "method": {"name": "r²SCAN, with Bader's analysis of the density", "program": "our DFT code", "known_error": "In our tests on over 100 crystals, our DFT code's and VASP's mean charges of an element differed by 0.01 e in the median, and by about 0.3 e at most, in perchlorates, where our DFT code's match a calculation with all the electrons."}, "notes": ["A Bader charge is not an oxidation state: in a salt it's usually smaller, and in an alloy it also counts how the atoms share the space.", "Our own script averages the atoms' charges, and gives any maximum of the density on a bond between two like atoms of a non-metal or metalloid to those atoms.", "The values leave out spin–orbit coupling.", "The remaining notes are on the crystal's structure and ground state.", "Nearly all the compounds of Cm from which the hull is built are copies of like elements' compounds, so a missing competing phase is likelier than usual.", "The gap in r²SCAN is typically 20 to 30% too narrow, by our tests.", "With spin–orbit coupling a gap in r²SCAN is usually too narrow, so it needn't be nearer the real one than the gap without.", "r²SCAN can choose the wrong magnetic order, or give one to a crystal that really has none."], "caution": "The crystal's structure or ground state is in some doubt; see the notes after the results.", "values": {"mean_charges_e": {"K": 0.87, "Cm": 2.25, "P": 3.85, "O": -1.57}, "mean_basin_volumes_Å3": {"K": 18.1, "Cm": 16.8, "P": 2.8, "O": 15.4}}, "structure": {"cell": {"a": 7.424, "b": 5.649, "c": 9.527, "beta": 90.83}, "sites": [["K", "2e", 0.0073, 0.25, 0.1903], ["K", "2e", 0.2999, 0.25, 0.9172], ["K", "2e", 0.8629, 0.25, 0.593], ["Cm", "2e", 0.5066, 0.25, 0.292], ["P", "2e", 0.3051, 0.25, 0.5742], ["P", "2e", 0.7348, 0.25, 0.9134], ["O", "2e", 0.216, 0.25, 0.4262], ["O", "2e", 0.5105, 0.25, 0.5525], ["O", "2e", 0.678, 0.25, 0.069], ["O", "2e", 0.9391, 0.25, 0.8996], ["O", "4f", 0.2484, 0.0268, 0.6562], ["O", "4f", 0.3447, 0.5272, 0.1598]], "relaxed_in": "r²SCAN", "starting_structure": "a guess, made by putting other elements into another crystal's structure, with its cell estimated from like compounds, by learned potentials and a fit to DFT's volumes"}, "ground_state": {"method": "r²SCAN", "program": "our DFT code", "energy_above_hull_meV_per_atom": 0, "magnetic_order": "antiferromagnetic", "kind_of_order_is_decided_in_this_method": false}, "notes_on_the_results": {"notes": ["The remaining notes are on the crystal's structure and ground state.", "The magnetic order is undecided, since the lowest states are too close to rank with confidence.", "The gap depends on the order: in r²SCAN and on the same k-points, another state, with a net moment of 7.0 μB per formula unit, has a gap that is 0.08 eV narrower."]}, "run_times": {"this_property": ["Our DFT code, r²SCAN single point with Bader charges (28 atoms, 96 k-points, spin-polarised): 45 s on 16 vCPUs (AMD EPYC)."]}}